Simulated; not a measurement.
{"formula": "V3WSe8", "space_group": "Cm", "property": "Bader charges", "method": {"name": "r²SCAN+rVV10, with Bader's analysis of the density", "program": "our DFT code", "known_error": "In our tests on over 100 crystals, our DFT code's and VASP's mean charges of an element differed by 0.01 e in the median, and by about 0.3 e at most, in perchlorates, where our DFT code's match a calculation with all the electrons."}, "notes": ["Sites are numbered by element in the order of the structure's list, and are given only where an element's atoms differ by 0.05 e or more.", "A Bader charge is not an oxidation state: in a salt it's usually smaller, and in an alloy it also counts how the atoms share the space.", "Our own script averages the atoms' charges, and gives any maximum of the density on a bond between two like atoms of a non-metal or metalloid to those atoms.", "The values leave out spin–orbit coupling.", "The remaining notes are on the crystal's structure and ground state.", "r²SCAN+rVV10 can choose the wrong magnetic order, or give one to a crystal that really has none."], "caution": "The crystal's structure or ground state is in some doubt; see the notes after the results.", "structure": {"cell": {"a": 12.991, "b": 3.32, "c": 11.542, "beta": 98.62}, "sites": [["V", "2a", 0, 0, 0], ["V", "2a", 0.0006, 0, 0.5057], ["V", "2a", 0.5, 0, 0.2512], ["W", "2a", 0.5004, 0, 0.7443], ["Se", "2a", 0.1225, 0, 0.3556], ["Se", "2a", 0.1263, 0, 0.8549], ["Se", "2a", 0.3736, 0, 0.5577], ["Se", "2a", 0.3769, 0, 0.0639], ["Se", "2a", 0.6234, 0, 0.1054], ["Se", "2a", 0.6279, 0, 0.601], ["Se", "2a", 0.8743, 0, 0.8119], ["Se", "2a", 0.878, 0, 0.3147]], "relaxed_in": "r²SCAN+rVV10", "starting_structure": "a guess, made by putting other elements into another crystal's structure, and relaxing or resizing it with learned potentials"}, "values": {"mean_charges_e": {"V": 1.35, "W": 1.21, "Se": -0.66}, "charges_of_unlike_sites_e": {"Se1": -0.68, "Se2": -0.62, "Se3": -0.64, "Se4": -0.69, "Se5": -0.68, "Se6": -0.65, "Se7": -0.62, "Se8": -0.67}, "mean_basin_volumes_Å3": {"V": 9.8, "W": 14.5, "Se": 25.3}}, "ground_state": {"method": "r²SCAN+rVV10", "program": "our DFT code", "energy_above_hull_meV_per_atom": 21, "magnetic_order": "antiferromagnetic"}, "notes_on_the_results": {"notes": ["The remaining notes are on the crystal's structure and ground state.", "Calculated moments can open a gap as narrow as this crystal's in one that is really a metal, as r²SCAN's do in TaSe₂, though a real gap may also be wider."]}, "run_times": {"this_property": ["Our DFT code, r²SCAN+rVV10 single point with Bader charges (24 atoms, 320 k-points, spin-polarised): 5.4 min on 16 vCPUs (AMD EPYC)."]}}